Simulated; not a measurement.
{"material": "Fm-3m RbBr(100) on Pbam Pb₃O₄(100)", "family": "junctions of semiconductors and insulators", "design": {"substrate": "Pb3O4", "film": "RbBr", "fit": 1}, "method": "One abrupt interface between two stoichiometric slabs in vacuum, at 0 K, with the film strained to the substrate. Indices are on the axes of each space group's standard setting. Each crystal was relaxed beforehand in r²SCAN+rVV10 in VASP. The learned potential PET-MAD ranked its faces and endings, and with D3 chose the arrangement, and but for magnetic metals and some other magnets set the film's thinning and inner displacements and each slab's far face, which DFT holds as they are. r²SCAN+rVV10 in our DFT code (PAW, 480 eV, dipole correction) relaxed up to 6 Å on each side of the interface, and the same atoms of each slab alone, for up to three pairs of endings. The values are those of the pair with the highest work of separation less the cost of its two cuts, which is the potential's less what the bare slabs gain in DFT. Band edges are those of the unstrained bulk crystals in HSE06, plus any spin–orbit shift from r²SCAN in VASP, lined up by the atoms' potentials in each slab's middle, and followed to the interface along any field there.", "check_against_measurements": {"summary": "The valence offsets were compared with published measurements on 103 pairs, whatever face was measured, and the conduction offsets on 40, many of them derived from measured gaps. They were 0.91 and 0.93 eV off (root mean square). Half of the valence offsets were within 0.38 eV, but 19 missed by over 1 eV, and the worst by 3.9 eV. Sorted afterwards, those with a face that is said to be made neutral by a partly filled plane, or with a warning of a field, did no better than predicting no change, and those with a gap of over 6 eV were about 1.2 eV off. The work and the dipole are unchecked. About a fifth of the library was added after this comparison: most of its magnets, ordered alloys and semimetals, every crystal of over 24 atoms, and those with Pr, Nd or a noble gas.", "properties": {"valence offset": {"bar": "missed, with a mean error in a change of 0.92 eV, against a bar of 0.35 and 1.76 for predicting no change", "least_change_taken_as_resolved": "0.95 eV"}, "conduction offset": {"bar": "missed, with a mean error in a change of 0.70 eV, against a bar of 0.35 and 1.42 for predicting no change", "least_change_taken_as_resolved": "0.95 eV"}}}, "known_limit": "Our DFT code often warns that a k-mesh, which is shifted off Γ, lacks the crystal's symmetry. For 107 bulk crystals with that warning, the HSE06 gaps were within 0.1 eV of VASP's. Its effect on the slabs is untested.", "warnings": ["Nothing tests how far the two crystals would react in time, or whether this interface could be grown. Other faces, endings or oxygen contents can give very different values."], "substrate": {"formula": "Pb3O4", "space_group": "Pbam", "lattice_lengths_A": [6.808, 9.883, 3.439], "face": "(100)", "cells_in_the_ending": 1, "outer_planes_before_relaxing": "O₂, Pb₃ at 1.1 Å, O₂ at 2.2 Å", "on_the_relaxed_bare_face": "each element's outermost atom lies at a depth of 0.0 Å for O and 0.9 Å for Pb", "hse06_gap_eV": 1.74, "r2scan_rvv10_gap_without_spin_orbit_coupling_eV": 1.23, "spin_orbit_coupling_included": true, "bare_ionisation_energy_eV": 6.44, "bare_electron_affinity_eV": 4.7}, "film": {"formula": "RbBr", "space_group": "Fm-3m", "lattice_lengths_A": [6.857, 6.857, 6.857], "face": "(100)", "cells_in_the_ending": 1, "outer_planes_before_relaxing": "RbBr, RbBr at 3.4 Å", "on_the_relaxed_bare_face": "each element's outermost atom lies at a depth of 0.0 Å for Br and 0.0 Å for Rb", "note": "The lattice lengths are the unstrained crystal's, and the bare levels the strained film's.", "hse06_gap_eV": 5.36, "r2scan_rvv10_gap_without_spin_orbit_coupling_eV": 4.85, "spin_orbit_coupling_included": true, "bare_ionisation_energy_eV": 6.33, "bare_electron_affinity_eV": 0.97}, "fit": "3 cells of RbBr(100) on 2 of Pb₃O₄(100), with [001] along [001], in 68.0 Å² and 134 atoms; the film is strained by +0.3% and −3.9% in the plane and +0.5% along its normal", "values": {"valence_offset_eV": -0.72, "conduction_offset_eV": 2.89, "work_of_separation_J_per_m2": 0.32, "shortest_distance_across_A": 2.92, "interface_dipole_eV": -0.84, "alignment": "straddling (type I), with the lower conduction edge in Pb₃O₄ and the higher valence edge in Pb₃O₄"}, "standard_errors": {}, "definitions": {"valence_offset_eV": "The film's valence edge less the substrate's.", "conduction_offset_eV": "The film's conduction edge less the substrate's.", "work_of_separation_J_per_m2": "The energy to part the interface into two relaxed slabs, with the film still strained.", "shortest_distance_across_A": "The shortest distance between an atom of the substrate and one of the film.", "interface_dipole_eV": "How far joining raises the film's levels against the substrate's, from where a common vacuum level puts them."}, "search": ["the learned potential PET-MAD, with D3's dispersion, relaxed 32 placings, and has a work of separation of 0.39 J/m² for this one", "Pb₃O₄ ends, before relaxing and in one cell of its face, in O₂, Pb₃ at 1.1 Å, O₂ at 2.2 Å", "RbBr ends, before relaxing and in one cell of its face, in RbBr, RbBr at 3.4 Å"], "other_endings": [], "bonding": "shortest distance across 2.92 Å (Rb–O, the film's atom first); contacts within 1.17 times their covalent radii and 0.7 Å of both atoms' shortest: Rb–O 5.9 per nm² at 2.92–3.29 Å, Rb–Pb 1.5 per nm² at 3.88 Å", "structure": {"cell_A": [[-6.878, 0.0, 0.0], [-3.439, -9.883, 0.0], [0.0, 0.0, 56.0]], "symbols": "O O Pb Pb Pb O O O O Pb Pb Pb O O O O Pb Pb Pb O O O O Pb Pb Pb O O O O Pb Pb Pb O O O O Pb Pb Pb O O O O Pb Pb Pb O O O O Pb Pb Pb O O O O Pb Pb Pb O O O O Pb Pb Pb O O O O Pb Pb Pb O O O O Pb Pb Pb O O O O Pb Pb Pb O O O O Pb Pb Pb O O Rb Br Rb Br Rb Br Rb Br Rb Br Rb Br Rb Br Rb Br Rb Br Rb Br Rb Br Rb Br Rb Br Rb Br Rb Br Rb Br Rb Br Rb Br", "substrate_atoms": 98, "positions_from_the_learned_potential_A": [[-5.15, -8.88, 6.87], [-6.88, -1.88, 6.9], [-5.16, -6.78, 7.92], [-6.88, -9.83, 7.79], [-5.16, -2.94, 7.88], [-6.88, -7.9, 8.92], [-5.16, -0.9, 8.96], [-5.16, -5.84, 10.16], [-6.88, -3.04, 10.25], [-5.16, -8.05, 11.25], [-6.88, -4.93, 11.28], [-5.16, -1.83, 11.28], [-6.88, -6.85, 12.28], [-5.16, -4.05, 12.38], [-5.16, -8.99, 13.57], [-6.88, -1.91, 13.66], [-5.16, -6.79, 14.62], [-3.44, 0.0, 14.67], [-5.16, -3.09, 14.73], [-6.88, -7.97, 15.69], [-5.16, -0.89, 15.78], [-5.16, -5.83, 16.97], [-6.88, -3.03, 17.07], [-5.16, -8.04, 18.03], [-6.88, -4.94, 18.08], [-5.16, -1.85, 18.13], [-6.88, -6.85, 19.09], [-5.16, -4.05, 19.19], [-5.16, -8.99, 20.38], [-6.88, -1.91, 20.47], [-5.16, -6.79, 21.43], [-3.44, 0.0, 21.48], [-5.16, -3.09, 21.54], [-6.88, -7.97, 22.49], [-5.16, -0.89, 22.59], [-5.16, -5.83, 23.78], [-6.88, -3.03, 23.88], [-5.15, -8.06, 24.85], [-6.88, -4.95, 24.89], [-5.16, -1.82, 24.87], [-6.89, -6.87, 25.89], [-5.16, -4.06, 26.01], [-5.16, -9.0, 27.15], [-6.9, -1.97, 27.26], [-5.23, -6.91, 28.26], [-3.46, -0.08, 28.25], [-5.17, -3.12, 28.23], [-6.92, -8.09, 29.22], [-5.17, -0.99, 29.29], [-8.59, -8.88, 6.87], [-3.44, -1.88, 6.9], [-8.6, -6.78, 7.92], [-3.44, -9.83, 7.79], [-1.72, -2.94, 7.88], [-3.44, -7.9, 8.92], [-1.72, -0.9, 8.96], [-8.6, -5.84, 10.16], [-3.44, -3.04, 10.25], [-8.59, -8.05, 11.25], [-3.44, -4.93, 11.28], [-1.72, -1.83, 11.28], [-3.44, -6.85, 12.28], [-1.72, -4.05, 12.38], [-8.6, -8.99, 13.57], [-3.44, -1.91, 13.66], [-8.6, -6.79, 14.62], [0.0, 0.0, 14.67], [-1.72, -3.09, 14.73], [-3.44, -7.97, 15.69], [-1.72, -0.89, 15.78], [-8.6, -5.83, 16.97], [-3.44, -3.03, 17.07], [-8.6, -8.04, 18.03], [-3.44, -4.94, 18.08], [-1.72, -1.85, 18.13], [-3.44, -6.85, 19.09], [-1.72, -4.05, 19.19], [-8.6, -8.99, 20.38], [-3.44, -1.91, 20.47], [-8.6, -6.79, 21.43], [0.0, 0.0, 21.48], [-1.72, -3.09, 21.54], [-3.44, -7.97, 22.49], [-1.72, -0.89, 22.59], [-8.6, -5.83, 23.78], [-3.44, -3.03, 23.88], [-8.6, -8.05, 24.77], [-3.44, -4.94, 24.89], [-1.72, -1.84, 24.91], [-3.42, -6.85, 25.91], [-1.72, -4.07, 26.01], [-8.63, -9.02, 27.12], [-3.43, -2.01, 27.24], [-8.6, -6.93, 28.12], [-0.01, -0.02, 28.35], [-1.71, -3.09, 28.3], [-3.45, -7.92, 29.2], [-1.72, -0.94, 29.32], [-2.94, -2.62, 49.13], [-6.38, -2.62, 49.13], [-6.37, -2.61, 45.7], [-2.94, -2.62, 45.69], [-2.94, -2.62, 42.25], [-6.38, -2.62, 42.25], [-6.38, -2.62, 38.8], [-2.94, -2.62, 38.8], [-2.97, -2.62, 35.25], [-6.41, -2.65, 35.38], [-6.44, -2.45, 31.8], [-3.03, -2.79, 31.88], [-6.38, -5.92, 49.13], [-2.94, -5.92, 49.13], [-2.93, -5.91, 45.7], [-6.38, -5.91, 45.69], [-6.38, -5.91, 42.25], [-2.94, -5.91, 42.25], [-2.94, -5.91, 38.8], [-6.38, -5.91, 38.8], [-6.37, -5.92, 35.08], [-2.93, -5.91, 35.35], [-2.92, -6.06, 31.79], [-6.34, -5.76, 31.54], [-9.82, -9.21, 49.13], [-6.38, -9.21, 49.13], [-6.37, -9.2, 45.7], [-9.82, -9.21, 45.69], [-9.82, -9.21, 42.25], [-6.38, -9.21, 42.25], [-6.38, -9.21, 38.8], [-9.82, -9.21, 38.8], [-9.83, -9.23, 35.49], [-6.39, -9.2, 35.41], [-6.36, -9.27, 31.82], [-9.81, -9.2, 32.31]], "relaxed_positions_A": [[-5.15, -8.88, 6.87], [-6.88, -1.88, 6.9], [-5.16, -6.78, 7.92], [-6.88, -9.83, 7.79], [-5.16, -2.94, 7.88], [-6.88, -7.9, 8.92], [-5.16, -0.9, 8.96], [-5.16, -5.84, 10.16], [-6.88, -3.04, 10.25], [-5.16, -8.05, 11.25], [-6.88, -4.93, 11.28], [-5.16, -1.83, 11.28], [-6.88, -6.85, 12.28], [-5.16, -4.05, 12.38], [-5.16, -8.99, 13.57], [-6.88, -1.91, 13.66], [-5.16, -6.79, 14.62], [-3.44, 0.0, 14.67], [-5.16, -3.09, 14.73], [-6.88, -7.97, 15.69], [-5.16, -0.89, 15.78], [-5.16, -5.83, 16.97], [-6.88, -3.03, 17.07], [-5.16, -8.04, 18.03], [-6.88, -4.94, 18.08], [-5.16, -1.85, 18.13], [-6.88, -6.85, 19.09], [-5.16, -4.05, 19.19], [-5.16, -8.99, 20.38], [-6.88, -1.91, 20.47], [-5.16, -6.79, 21.43], [-3.44, 0.0, 21.48], [-5.16, -3.09, 21.54], [-6.88, -7.97, 22.49], [-5.16, -0.89, 22.59], [-5.16, -5.83, 23.78], [-6.88, -3.03, 23.88], [-5.15, -8.05, 24.87], [-6.88, -4.95, 24.89], [-5.16, -1.85, 24.91], [-6.89, -6.87, 25.88], [-5.16, -4.05, 25.99], [-5.16, -8.98, 27.15], [-6.89, -1.95, 27.28], [-5.23, -6.88, 28.29], [-3.45, -0.06, 28.22], [-5.17, -3.09, 28.28], [-6.92, -8.08, 29.21], [-5.16, -0.97, 29.27], [-8.59, -8.88, 6.87], [-3.44, -1.88, 6.9], [-8.6, -6.78, 7.92], [-3.44, -9.83, 7.79], [-1.72, -2.94, 7.88], [-3.44, -7.9, 8.92], [-1.72, -0.9, 8.96], [-8.6, -5.84, 10.16], [-3.44, -3.04, 10.25], [-8.59, -8.05, 11.25], [-3.44, -4.93, 11.28], [-1.72, -1.83, 11.28], [-3.44, -6.85, 12.28], [-1.72, -4.05, 12.38], [-8.6, -8.99, 13.57], [-3.44, -1.91, 13.66], [-8.6, -6.79, 14.62], [0.0, 0.0, 14.67], [-1.72, -3.09, 14.73], [-3.44, -7.97, 15.69], [-1.72, -0.89, 15.78], [-8.6, -5.83, 16.97], [-3.44, -3.03, 17.07], [-8.6, -8.04, 18.03], [-3.44, -4.94, 18.08], [-1.72, -1.85, 18.13], [-3.44, -6.85, 19.09], [-1.72, -4.05, 19.19], [-8.6, -8.99, 20.38], [-3.44, -1.91, 20.47], [-8.6, -6.79, 21.43], [0.0, 0.0, 21.48], [-1.72, -3.09, 21.54], [-3.44, -7.97, 22.49], [-1.72, -0.89, 22.59], [-8.6, -5.83, 23.78], [-3.44, -3.03, 23.88], [-8.6, -8.04, 24.78], [-3.44, -4.94, 24.89], [-1.71, -1.87, 24.96], [-3.42, -6.85, 25.89], [-1.72, -4.06, 26.0], [-8.63, -8.99, 27.12], [-3.42, -2.0, 27.25], [-8.6, -6.91, 28.13], [-0.0, 0.0, 28.36], [-1.72, -3.04, 28.38], [-3.45, -7.91, 29.19], [-1.72, -0.91, 29.32], [-2.95, -2.64, 49.08], [-6.39, -2.64, 49.08], [-6.38, -2.63, 45.65], [-2.96, -2.64, 45.64], [-2.95, -2.64, 42.2], [-6.39, -2.64, 42.2], [-6.39, -2.64, 38.75], [-2.95, -2.64, 38.75], [-2.98, -2.63, 35.25], [-6.42, -2.67, 35.3], [-6.46, -2.49, 31.89], [-3.06, -2.84, 31.71], [-6.39, -5.93, 49.08], [-2.95, -5.93, 49.08], [-2.94, -5.92, 45.65], [-6.39, -5.93, 45.64], [-6.39, -5.93, 42.2], [-2.95, -5.93, 42.2], [-2.95, -5.93, 38.75], [-6.39, -5.93, 38.75], [-6.37, -5.94, 35.2], [-2.93, -5.92, 35.26], [-2.92, -6.1, 31.83], [-6.33, -5.76, 31.38], [-9.83, -9.23, 49.08], [-6.39, -9.23, 49.08], [-6.38, -9.22, 45.65], [-9.83, -9.23, 45.64], [-9.83, -9.23, 42.2], [-6.39, -9.23, 42.2], [-6.39, -9.23, 38.75], [-9.83, -9.23, 38.75], [-9.83, -9.23, 35.48], [-6.39, -9.22, 35.31], [-6.38, -9.29, 31.81], [-9.83, -9.24, 32.27]], "largest_force_eV_per_A": 0.049}, "run_times": ["structure search with the learned potential PET-MAD and D3 (134 atoms): 339 s on 16 vCPUs (AMD EPYC).", "r²SCAN+rVV10 potentials and edges of a bulk crystal in our DFT code, 2 runs (2 to 14 atoms): 4 to 8 s each on 16 vCPUs (AMD EPYC).", "HSE06 band edges of a bulk crystal in our DFT code, 2 runs (2 to 14 atoms): 5 to 11 s each on 16 vCPUs (AMD EPYC, Intel Xeon).", "r²SCAN+rVV10 relaxation of a slab in our DFT code, 3 runs (36 to 134 atoms): 35 to 738 s each on 16 vCPUs (AMD EPYC, Intel Xeon).", "r²SCAN+rVV10 single point of a slab in our DFT code, 3 runs (36 to 134 atoms): 37 to 110 s each on 16 vCPUs (AMD EPYC, Intel Xeon)."]}